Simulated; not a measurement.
{"formula": "LaMgB3O7", "space_group": "Cmme", "property": "lattice thermal conductivity", "of": {"temperature_K": 300}, "method": {"name": "the phonons' Boltzmann equation with three-phonon, four-phonon and isotope scattering, and wave-like tunnelling between branches, on forces from r²SCAN", "program": "The DFT code, phono3py 4.13 and FourPhonon 1.3, with our own scripts for the force constants", "known_error": "In our test of r²SCAN near 300 K on 44 crystals that are bonded in three dimensions, it lay typically 13% above single crystals' measured values and 50% above polycrystals', and one in ten was off by a factor of 2."}, "notes": ["The crystal is taken as perfectly ordered, and any mixing of its elements on one kind of site, as in a solid solution, would usually lower the conductivity, and greatly if their masses differ widely.", "The conductivity is a mean over directions, for the perfect lattice as it is at 0 K, whether or not that survives to this temperature.", "The force constants were fitted to the forces in 58 randomly displaced supercells, with Born charges found by perturbation theory with r²SCAN.", "The strongest bonds set the cubic forces' share, which says little of a loosely held atom.", "The carriers' medians are weighted by the heat that each mode carries, and that of the free path needn't be the product of the other two. These medians follow whichever modes still carry the heat, so more scattering can raise them.", "Branches are counted from the lowest at each wavevector.", "The phonons' mesh has 270 wavevectors, and a listed mode's share of the heat is that of all its equivalent wavevectors together. The modes nearest Γ also stand for the longer waves that the mesh misses, so their shares, and those of the lowest frequencies, depend on the mesh.", "Tunnelling between branches is in the conductivity, and is left out of the shares of the heat and of the medians.", "Wavevectors q are in the reciprocal axes of the conventional cell. After ≡ comes the shortest equivalent one.", "The remaining notes are on the crystal's structure and ground state.", "The gap in r²SCAN is typically 20 to 30% too narrow, by our tests."], "structure": {"cell": {"a": 8.055, "b": 11.858, "c": 4.594}, "sites": [["La", "4e", 0.25, 0.25, 0], ["Mg", "4c", 0, 0, 0], ["B", "4b", 0.25, 0, 0.5], ["B", "8m", 0, 0.135, 0.4589], ["O", "4g", 0, 0.25, 0.3239], ["O", "8m", 0, 0.1385, 0.7629], ["O", "16o", 0.1476, 0.0755, 0.3158]], "relaxed_in": "r²SCAN", "starting_structure": "a guess, made by putting other elements into another crystal's structure, and relaxing or resizing it with learned potentials"}, "values": {"conductivity_W_per_m_K": 9.9, "conductivity_by_axis_W_per_m_K": {"a": 10, "b": 11, "c": 9.0}, "isotopically_pure_conductivity_W_per_m_K": 10, "conductivity_in_100_nm_grains_W_per_m_K": 6.9, "conductivity_by_axis_within_one_100_nm_grain_W_per_m_K": {"a": 7.8, "b": 7.4, "c": 5.4}, "frequency_below_which_heat_is_carried_in_100_nm_grains_cm-1": {"50%": 189, "90%": 556}, "percent_of_heat_by_the_lowest_three_branches_in_100_nm_grains": 31, "lattice_thermal_diffusivity_mm2_per_s": 3.8, "isochoric_heat_capacity_MJ_per_m3_K": 2.59, "heat_carriers": {"median_free_path_nm": 26, "median_speed_km_per_s": 3.8, "median_lifetime_ps": 8.1, "percent_of_heat_capacity_that_carries_half_the_heat": 1.0}, "frequency_below_which_heat_is_carried_cm-1": {"50%": 100, "90%": 480}, "percent_of_heat_by_frequency_cm-1": {"0 to 100": 48, "100 to 200": 18, "200 to 300": 11, "300 to 400": 7, "400 to 500": 6, "500 to 600": 3, "600 to 700": 3, "over 700": 2}, "percent_of_heat_by_branch": {"1": 12, "2": 21, "3": 12, "4": 12, "5": 4, "6": 2, "7 to 72": 37}, "modes_that_carry_the_most_heat": [{"branch": 3, "at": "q = (0, 0, 1/9)", "equivalent_wavevectors": 2, "frequency_cm-1": 69, "speed_km_per_s": 7.9, "lifetime_ps": 39, "percent_of_heat": 6.2}, {"branch": 4, "at": "q = (0, 1/3, 0)", "equivalent_wavevectors": 2, "frequency_cm-1": 88, "speed_km_per_s": 8.2, "lifetime_ps": 27, "percent_of_heat": 5.6}, {"branch": 2, "at": "q = (0, 1/3, 1/9)", "equivalent_wavevectors": 4, "frequency_cm-1": 66, "speed_km_per_s": 4.6, "lifetime_ps": 41, "percent_of_heat": 4.2}, {"branch": 3, "at": "q = (1/5, 0, 0)", "equivalent_wavevectors": 2, "frequency_cm-1": 71, "speed_km_per_s": 7.2, "lifetime_ps": 24, "percent_of_heat": 3.4}, {"branch": 2, "at": "q = (1/5, 0, 1/9)", "equivalent_wavevectors": 4, "frequency_cm-1": 60, "speed_km_per_s": 4.4, "lifetime_ps": 35, "percent_of_heat": 3.1}, {"branch": 4, "at": "q = (0, 1/3, 1/9)", "equivalent_wavevectors": 4, "frequency_cm-1": 101, "speed_km_per_s": 6.3, "lifetime_ps": 13, "percent_of_heat": 2.5}, {"branch": 2, "at": "q = (1/5, 1/3, 1/9)", "equivalent_wavevectors": 8, "frequency_cm-1": 73, "speed_km_per_s": 3.9, "lifetime_ps": 18, "percent_of_heat": 2.4}, {"branch": 4, "at": "q = (1/5, 1/3, 0)", "equivalent_wavevectors": 4, "frequency_cm-1": 108, "speed_km_per_s": 6.2, "lifetime_ps": 10, "percent_of_heat": 1.9}], "heat_capacity_weighted_anharmonic_linewidth_percent_of_frequency": 1.1, "cubic_forces_at_classical_thermal_displacements_percent_of_harmonic": 11, "four_phonon_percent_of_heat_carrying_phonons_scattering": 6, "tunnelling_percent_of_conductivity": 7}, "ground_state": {"method": "r²SCAN", "program": "dft", "energy_above_hull_meV_per_atom": 1, "magnetic_order": "none"}, "notes_on_the_results": {"notes": ["The conductivity would be 7% higher without four-phonon scattering, and unchanged in the relaxation-time approximation.", "Our own correction for the longest sound waves, which phono3py's mesh samples poorly, gives 15% of the conductivity.", "The grains' walls are taken to scatter every phonon. The conductivity in grains includes 0.74 W/(m K) of tunnelling, which was calculated again with the walls' scattering added to the modes' widths. The values by axis within one grain include tunnelling.", "Tunnelling isn't calculated again for the mean values without four-phonon scattering and with one isotope of each element, but is held at 0.74 W/(m K).", "By the fitted force constants, the lowest optical mode at Γ is 78 cm⁻¹, with 91% of its kinetic energy on La; and the lowest mode of the waves that double the cell, at the zone-boundary point q = (1, 0, 0) ≡ (0, 1, 0), is 70 cm⁻¹, with 100% of its kinetic energy on La. A mode can be low because its atoms are heavy, so these shares needn't show which atom is held most loosely.", "A separate calculation of its harmonic spectrum, by frozen waves, found no imaginary mode at its own wavevectors."]}, "run_times": {"this_property": ["Drawing of randomly displaced supercells: 2 s on 4 vCPUs (AMD EPYC).", "r²SCAN single point, 56 runs: from 7 s (120 atoms, 2 k-points) to 21 s (120 atoms, 9 k-points) on 16 vCPUs (AMD EPYC), summing to 10 min.", "r²SCAN single point, 6 runs: from 13 s to 16 s (both of those: 72 atoms, 4 k-points) on 4 vCPUs (AMD EPYC), summing to 87 s.", "r²SCAN DFPT permittivity and Born charges with their ground state (24 atoms, 54 k-points, further k-points of its own for the field's response): 16 s on 16 vCPUs (AMD EPYC).", "phono3py and FourPhonon, phonon Boltzmann transport with three-phonon scattering and randomly sampled four-phonon processes, after a fit of force constants to given forces (24 atoms, 270 three-phonon q-points): 10 min on 16 vCPUs (Intel Xeon).", "Together these used 5.5 vCPU-hours."]}}